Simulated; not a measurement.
{"series": "Selective deposition: HfCp₂Cl₂ [dichlorobis(cyclopentadienyl)hafnium] on a layer of each inhibitor on amorphous HfO₂ with 6.7 OH per nm²", "what_changes": "the inhibitor", "about": "These values are gathered from the members' own records, and the series may have further members that aren't given here. A pair of members is compared in the methods that have both. The methods disagree on it if two put it in opposite orders, each by more than any stated margin, and it's otherwise too close to tell if one is within that margin. Signs are counted likewise. A percentage is null where the mean size is within the margin. Agreement between methods doesn't show that they're right.", "quantities": [{"quantity": "the whole precursor's adsorption energy on the full layer, in eV", "methods_and_checks": ["Plane-wave PAW DFT on slabs in the DFT code. Learned potentials proposed the structures, r²SCAN+rVV10 converged them, and any other method is a single point on those. Energies have no zero-point terms. Each member has the fastest of its searched reactions, by transition-state theory at 250 °C and 10 Pa, so the sort can change along the series. A product can fall back until its by-product leaves, or until a further step uses it up, which is assumed to take a second. An H atom that splits off an arriving molecule on a metal is assumed not to return. The layer is one packing in a small periodic cell, on an ideal slab, and a missing molecule repeats in every cell. A real layer has a range of gaps, and boundaries and dirt, and can spread aside to make room. A co-reactant can also change it, as by hydrolysing a silane's remaining ligands. So these numbers don't say whether a real film grows. No barrier in a layer has been checked against a measurement. Forty cases on layers were searched again, from another seed and with twice the effort. In r²SCAN+rVV10, 76 bound states moved by 0.06 eV on average (5% of the binding), and three were lower by 0.2 to 0.9 eV. 126 reactions' tops moved by 0.15 eV (13% of their mean distance from the gas's level): 12 were lower by 0.2 to 1.3 eV, and 14 higher by 0.2 to 1.0. So the fastest rate at 250 °C moved over a hundredfold on 17 of 75 faces. Both searches share their potentials and their rules for sites, and can miss the same path. These are calculated steps on ideal slabs, and no forecast of whether or where a film grows, even where the methods agree. A rule that we built on such steps called 22 of 50 published cases of selective deposition rightly (44%), where always saying “no selectivity” gets 25."], "members": [{"member": "BuSH [butanethiol]", "r²SCAN+rVV10": -0.83, "optB88-vdW": -1.03, "HSE06-D3(BJ)": -0.91, "ωB97M-V": -0.97}, {"member": "Hacac [acetylacetone (enol)]", "r²SCAN+rVV10": -0.68, "rev-vdW-DF2": -0.62, "optB88-vdW": -0.94, "HSE06-D3(BJ)": -0.81, "ωB97M-V": -0.82}, {"member": "SiMe₃(NMe₂) [(dimethylamino)trimethylsilane]", "r²SCAN+rVV10": -0.79, "rev-vdW-DF2": -0.66, "optB88-vdW": -1.04, "HSE06-D3(BJ)": -0.95, "ωB97M-V": -0.95}]}, {"quantity": "the energy of the fastest reaction's top on the full layer, from the reactants, in eV"}, {"quantity": "the whole precursor's adsorption energy on the layer with one molecule missing, in eV", "methods_and_checks": ["Plane-wave PAW DFT on slabs in the DFT code. Learned potentials proposed the structures, r²SCAN+rVV10 converged them, and any other method is a single point on those. Energies have no zero-point terms. Each member has the fastest of its searched reactions, by transition-state theory at 250 °C and 10 Pa, so the sort can change along the series. A product can fall back until its by-product leaves, or until a further step uses it up, which is assumed to take a second. An H atom that splits off an arriving molecule on a metal is assumed not to return. The layer is one packing in a small periodic cell, on an ideal slab, and a missing molecule repeats in every cell. A real layer has a range of gaps, and boundaries and dirt, and can spread aside to make room. A co-reactant can also change it, as by hydrolysing a silane's remaining ligands. So these numbers don't say whether a real film grows. No barrier in a layer has been checked against a measurement. Forty cases on layers were searched again, from another seed and with twice the effort. In r²SCAN+rVV10, 76 bound states moved by 0.06 eV on average (5% of the binding), and three were lower by 0.2 to 0.9 eV. 126 reactions' tops moved by 0.15 eV (13% of their mean distance from the gas's level): 12 were lower by 0.2 to 1.3 eV, and 14 higher by 0.2 to 1.0. So the fastest rate at 250 °C moved over a hundredfold on 17 of 75 faces. Both searches share their potentials and their rules for sites, and can miss the same path. These are calculated steps on ideal slabs, and no forecast of whether or where a film grows, even where the methods agree. A rule that we built on such steps called 22 of 50 published cases of selective deposition rightly (44%), where always saying “no selectivity” gets 25."], "members": [{"member": "BuSH [butanethiol]", "r²SCAN+rVV10": -0.83, "rev-vdW-DF2": -0.77, "optB88-vdW": -1.07, "HSE06-D3(BJ)": -0.93, "ωB97M-V": -0.95}, {"member": "Hacac [acetylacetone (enol)]", "r²SCAN+rVV10": -0.68, "rev-vdW-DF2": -0.59, "optB88-vdW": -0.85, "HSE06-D3(BJ)": -0.76, "ωB97M-V": -0.78}, {"member": "SiMe₃(NMe₂) [(dimethylamino)trimethylsilane]", "r²SCAN+rVV10": -1.06, "rev-vdW-DF2": -0.95, "optB88-vdW": -1.31, "HSE06-D3(BJ)": -1.33, "ωB97M-V": -1.24}]}, {"quantity": "the energy of the fastest reaction's top on the layer with one molecule missing, from the reactants, in eV"}]}